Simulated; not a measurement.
{"material": "P6₃/mmc BN(0001) on P-3m1 SrMg₂Sb₂(0001)", "family": "junctions of semiconductors and insulators", "design": {"substrate": "SrMg2Sb2", "film": "BN", "fit": 1}, "method": "One abrupt interface between two stoichiometric slabs in vacuum, at 0 K, with the film strained to the substrate. Indices are on the axes of each space group's standard setting. Each crystal was relaxed beforehand in r²SCAN+rVV10 in VASP. The learned potential PET-MAD ranked its faces and endings, and with D3 chose the arrangement, and but for magnetic metals and some other magnets set the film's thinning and inner displacements and each slab's far face, which DFT holds as they are. r²SCAN+rVV10 in our DFT code (PAW, 480 eV, dipole correction) relaxed up to 6 Å on each side of the interface, and the same atoms of each slab alone, for up to three pairs of endings. The values are those of the pair with the highest work of separation less the cost of its two cuts, which is the potential's less what the bare slabs gain in DFT. Band edges are those of the unstrained bulk crystals in HSE06, plus any spin–orbit shift from r²SCAN in VASP, lined up by the atoms' potentials in each slab's middle, and followed to the interface along any field there.", "check_against_measurements": {"summary": "The valence offsets were compared with published measurements on 103 pairs, whatever face was measured, and the conduction offsets on 40, many of them derived from measured gaps. They were 0.91 and 0.93 eV off (root mean square). Half of the valence offsets were within 0.38 eV, but 19 missed by over 1 eV, and the worst by 3.9 eV. Sorted afterwards, those with a face that is said to be made neutral by a partly filled plane, or with a warning of a field, did no better than predicting no change, and those with a gap of over 6 eV were about 1.2 eV off. The work and the dipole are unchecked. About a fifth of the library was added after this comparison: most of its magnets, ordered alloys and semimetals, every crystal of over 24 atoms, and those with Pr, Nd or a noble gas.", "properties": {"valence offset": {"bar": "missed, with a mean error in a change of 0.92 eV, against a bar of 0.35 and 1.76 for predicting no change", "least_change_taken_as_resolved": "0.95 eV"}, "conduction offset": {"bar": "missed, with a mean error in a change of 0.70 eV, against a bar of 0.35 and 1.42 for predicting no change", "least_change_taken_as_resolved": "0.95 eV"}}}, "warnings": ["Nothing tests how far the two crystals would react in time, or whether this interface could be grown. Other faces, endings or oxygen contents can give very different values."], "substrate": {"formula": "SrMg2Sb2", "space_group": "P-3m1", "lattice_lengths_A": [4.714, 4.714, 7.824], "face": "(0001)", "cells_in_the_ending": 1, "outer_planes_before_relaxing": "Mg, Sb at 0.9 Å, Sr at 2.9 Å", "on_the_relaxed_bare_face": "each element's outermost atom lies at a depth of 0.0 Å for Mg, 0.6 Å for Sb and 2.7 Å for Sr", "hse06_gap_eV": 1.29, "r2scan_rvv10_gap_without_spin_orbit_coupling_eV": 1.3, "spin_orbit_coupling_included": true, "bare_ionisation_energy_eV": 4.08, "bare_electron_affinity_eV": 2.78}, "film": {"formula": "BN", "space_group": "P6_3/mmc", "lattice_lengths_A": [2.502, 2.502, 6.471], "face": "(0001)", "cells_in_the_ending": 1, "outer_planes_before_relaxing": "BN, BN at 3.2 Å", "on_the_relaxed_bare_face": "each element's outermost atom lies at a depth of 0.0 Å for N and 0.0 Å for B", "note": "The lattice lengths are the unstrained crystal's, and the bare levels the strained film's.", "hse06_gap_eV": 5.52, "r2scan_rvv10_gap_without_spin_orbit_coupling_eV": 4.72, "spin_orbit_coupling_included": false, "bare_ionisation_energy_eV": 7.23, "bare_electron_affinity_eV": 1.71}, "fit": "13 cells of BN(0001) on 4 of SrMg₂Sb₂(0001), with [52-70] along [11-20], in 77.0 Å² and 216 atoms; the film is strained by +4.5% and +4.5% in the plane and +0.4% along its normal", "values": {"valence_offset_eV": -3.72, "conduction_offset_eV": 0.51, "work_of_separation_J_per_m2": 0.3, "shortest_distance_across_A": 3.24, "interface_dipole_eV": -0.57, "alignment": "straddling (type I), with the lower conduction edge in SrMg₂Sb₂ and the higher valence edge in SrMg₂Sb₂"}, "standard_errors": {}, "definitions": {"valence_offset_eV": "The film's valence edge less the substrate's.", "conduction_offset_eV": "The film's conduction edge less the substrate's.", "work_of_separation_J_per_m2": "The energy to part the interface into two relaxed slabs, with the film still strained.", "shortest_distance_across_A": "The shortest distance between an atom of the substrate and one of the film.", "interface_dipole_eV": "How far joining raises the film's levels against the substrate's, from where a common vacuum level puts them."}, "search": ["the learned potential PET-MAD, with D3's dispersion, relaxed 32 placings, and has a work of separation of 0.22 J/m² for this one", "SrMg₂Sb₂ ends, before relaxing and in one cell of its face, in Mg, Sb at 0.9 Å, Sr at 2.9 Å", "BN ends, before relaxing and in one cell of its face, in BN, BN at 3.2 Å"], "other_endings": [], "bonding": "shortest distance across 3.24 Å (N–Mg, the film's atom first); contacts within 1.17 times their covalent radii and 0.7 Å of both atoms' shortest: none", "structure": {"cell_A": [[9.427, 0.0, 0.0], [-4.714, 8.164, 0.0], [0.0, 0.0, 56.0]], "symbols": "Mg Sb Sr Sb Mg Mg Sb Sr Sb Mg Mg Sb Sr Sb Mg Mg Sb Sr Sb Mg Mg Sb Sr Sb Mg Mg Sb Sr Sb Mg Mg Sb Sr Sb Mg Mg Sb Sr Sb Mg Mg Sb Sr Sb Mg Mg Sb Sr Sb Mg Mg Sb Sr Sb Mg Mg Sb Sr Sb Mg B N B N B N B N B N B N B N B N B N B N B N B N B N B N B N B N B N B N B N B N B N B N B N B N B N B N B N B N B N B N B N B N B N B N B N B N B N B N B N B N B N B N B N B N B N B N B N B N B N B N B N B N B N B N B N B N B N B N B N B N B N B N B N B N B N B N B N B N B N B N B N B N B N B N B N B N B N B N", "substrate_atoms": 60, "positions_from_the_learned_potential_A": [[2.35, 1.36, 7.42], [-0.0, 2.72, 7.97], [0.0, 0.0, 10.08], [2.36, 1.36, 12.07], [-0.0, 2.72, 12.97], [2.36, 1.36, 14.97], [-0.0, 2.72, 15.87], [0.0, 0.0, 17.88], [2.36, 1.36, 19.9], [-0.0, 2.72, 20.79], [2.36, 1.36, 22.8], [-0.0, 2.72, 23.69], [4.7, 8.15, 25.72], [2.35, 1.35, 27.76], [-0.0, 2.72, 28.32], [-0.0, 5.45, 7.42], [-2.36, 6.81, 7.97], [-2.35, 4.08, 10.08], [-0.0, 5.44, 12.07], [-2.36, 6.8, 12.97], [-0.0, 5.44, 14.97], [-2.36, 6.8, 15.87], [-2.36, 4.08, 17.88], [-0.0, 5.44, 19.9], [-2.36, 6.8, 20.79], [-0.0, 5.44, 22.8], [-2.36, 6.8, 23.69], [7.07, 4.08, 25.72], [0.01, 5.44, 27.77], [-2.35, 6.79, 28.33], [7.07, 1.36, 7.42], [4.71, 2.72, 7.97], [4.72, 0.0, 10.08], [7.07, 1.36, 12.07], [4.71, 2.72, 12.97], [7.07, 1.36, 14.97], [4.71, 2.72, 15.87], [4.71, -0.0, 17.88], [7.07, 1.36, 19.9], [4.71, 2.72, 20.79], [7.07, 1.36, 22.8], [4.71, 2.72, 23.69], [0.01, 8.16, 25.71], [7.07, 1.35, 27.78], [4.7, 2.72, 28.34], [4.71, 5.45, 7.42], [2.35, 6.81, 7.97], [2.36, 4.08, 10.08], [4.71, 5.44, 12.07], [2.36, 6.8, 12.97], [4.71, 5.44, 14.97], [2.36, 6.8, 15.87], [2.36, 4.08, 17.88], [4.71, 5.44, 19.9], [2.36, 6.8, 20.79], [4.71, 5.44, 22.8], [2.36, 6.8, 23.69], [2.36, 4.09, 25.72], [4.71, 5.44, 27.8], [2.36, 6.81, 28.43], [8.13, 1.38, 48.58], [6.68, 1.8, 48.58], [6.68, 1.78, 45.17], [8.13, 1.36, 45.17], [8.13, 1.36, 41.74], [6.68, 1.78, 41.74], [6.68, 1.78, 38.49], [8.13, 1.36, 38.49], [8.12, 1.36, 35.06], [6.67, 1.78, 35.07], [6.68, 1.79, 31.66], [8.13, 1.37, 31.68], [5.59, 0.75, 48.58], [4.14, 1.17, 48.58], [4.14, 1.15, 45.17], [5.59, 0.73, 45.17], [5.59, 0.74, 41.74], [4.14, 1.16, 41.74], [4.14, 1.16, 38.49], [5.59, 0.74, 38.49], [5.59, 0.73, 35.06], [4.14, 1.15, 35.06], [4.15, 1.15, 31.66], [5.59, 0.74, 31.66], [2.69, 7.03, 48.58], [1.24, 7.45, 48.58], [1.24, 7.43, 45.17], [2.69, 7.01, 45.17], [2.69, 7.02, 41.74], [1.24, 7.44, 41.74], [1.24, 7.44, 38.49], [2.69, 7.02, 38.49], [2.69, 7.01, 35.07], [1.24, 7.43, 35.06], [1.24, 7.44, 31.65], [2.7, 7.01, 31.58], [3.06, 0.12, 48.58], [1.61, 0.54, 48.58], [1.61, 0.52, 45.17], [3.06, 0.1, 45.17], [3.05, 0.11, 41.74], [1.6, 0.53, 41.74], [1.6, 0.53, 38.49], [3.05, 0.11, 38.49], [3.05, 0.1, 35.07], [1.6, 0.53, 35.07], [1.61, 0.53, 31.66], [3.06, 0.11, 31.67], [0.16, 6.4, 48.58], [-1.3, 6.82, 48.58], [-1.29, 6.8, 45.17], [0.15, 6.38, 45.17], [0.15, 6.39, 41.74], [-1.3, 6.81, 41.74], [-1.3, 6.81, 38.49], [0.15, 6.39, 38.49], [0.15, 6.38, 35.07], [-1.3, 6.8, 35.07], [-1.29, 6.81, 31.67], [0.16, 6.39, 31.68], [1.97, 4.52, 48.58], [0.52, 4.94, 48.58], [0.52, 4.92, 45.17], [1.97, 4.5, 45.17], [1.96, 4.5, 41.74], [0.51, 4.92, 41.74], [0.51, 4.92, 38.49], [1.96, 4.5, 38.49], [1.96, 4.5, 35.08], [0.51, 4.92, 35.08], [0.52, 4.92, 31.65], [1.97, 4.5, 31.65], [-4.2, 7.66, 48.58], [3.78, 8.08, 48.58], [3.78, 8.06, 45.17], [-4.2, 7.64, 45.17], [-4.2, 7.64, 41.74], [3.78, 8.06, 41.74], [3.78, 8.06, 38.49], [-4.2, 7.64, 38.49], [-4.2, 7.64, 35.07], [3.77, 8.06, 35.06], [3.79, 8.07, 31.64], [-4.19, 7.64, 31.64], [-2.38, 5.78, 48.58], [5.59, 6.19, 48.58], [5.59, 6.17, 45.17], [-2.38, 5.75, 45.17], [-2.39, 5.76, 41.74], [5.59, 6.18, 41.74], [5.59, 6.18, 38.49], [-2.39, 5.76, 38.49], [-2.39, 5.76, 35.07], [5.59, 6.18, 35.07], [5.59, 6.18, 31.66], [-2.38, 5.76, 31.63], [-0.57, 3.89, 48.58], [-2.02, 4.31, 48.58], [-2.02, 4.29, 45.17], [-0.57, 3.87, 45.17], [-0.57, 3.88, 41.74], [-2.02, 4.3, 41.74], [-2.02, 4.3, 38.49], [-0.57, 3.88, 38.49], [-0.57, 3.87, 35.06], [-2.03, 4.29, 35.07], [-2.02, 4.29, 31.65], [-0.57, 3.87, 31.66], [1.24, 2.01, 48.58], [-0.21, 2.43, 48.58], [-0.21, 2.4, 45.17], [1.24, 1.99, 45.17], [1.24, 1.99, 41.74], [-0.21, 2.41, 41.74], [-0.21, 2.41, 38.49], [1.24, 1.99, 38.49], [1.24, 1.99, 35.07], [-0.22, 2.41, 35.06], [-0.21, 2.4, 31.69], [1.24, 1.99, 31.68], [4.51, 5.15, 48.58], [3.06, 5.57, 48.58], [3.06, 5.54, 45.17], [4.51, 5.13, 45.17], [4.5, 5.13, 41.74], [3.05, 5.55, 41.74], [3.05, 5.55, 38.49], [4.5, 5.13, 38.49], [4.5, 5.13, 35.07], [3.05, 5.55, 35.07], [3.06, 5.54, 31.64], [4.5, 5.13, 31.69], [6.32, 3.26, 48.58], [4.87, 3.68, 48.58], [4.87, 3.66, 45.17], [6.32, 3.24, 45.17], [6.32, 3.25, 41.74], [4.87, 3.67, 41.74], [4.87, 3.67, 38.49], [6.32, 3.25, 38.49], [6.31, 3.24, 35.08], [4.86, 3.66, 35.07], [4.87, 3.67, 31.67], [6.32, 3.25, 31.65], [3.78, 2.64, 48.58], [2.33, 3.05, 48.58], [2.33, 3.03, 45.17], [3.78, 2.61, 45.17], [3.78, 2.62, 41.74], [2.33, 3.04, 41.74], [2.33, 3.04, 38.49], [3.78, 2.62, 38.49], [3.77, 2.62, 35.07], [2.32, 3.04, 35.07], [2.33, 3.04, 31.65], [3.78, 2.62, 31.63]], "relaxed_positions_A": [[2.35, 1.36, 7.42], [-0.0, 2.72, 7.97], [0.0, 0.0, 10.08], [2.36, 1.36, 12.07], [0.0, 2.72, 12.97], [2.36, 1.36, 14.97], [0.0, 2.72, 15.87], [0.0, 0.0, 17.88], [2.36, 1.36, 19.9], [0.0, 2.72, 20.79], [2.36, 1.36, 22.8], [0.0, 2.72, 23.69], [4.71, 8.16, 25.7], [2.35, 1.35, 27.8], [0.0, 2.73, 28.38], [-0.0, 5.45, 7.42], [-2.36, 6.81, 7.97], [-2.35, 4.08, 10.08], [0.0, 5.44, 12.07], [-2.36, 6.8, 12.97], [0.0, 5.44, 14.97], [-2.36, 6.8, 15.87], [-2.36, 4.08, 17.88], [0.0, 5.44, 19.9], [-2.36, 6.8, 20.79], [0.0, 5.44, 22.8], [-2.36, 6.8, 23.69], [7.07, 4.08, 25.7], [0.01, 5.46, 27.82], [-2.36, 6.79, 28.41], [7.07, 1.36, 7.42], [4.71, 2.72, 7.97], [4.72, 0.0, 10.08], [7.07, 1.36, 12.07], [4.71, 2.72, 12.97], [7.07, 1.36, 14.97], [4.71, 2.72, 15.87], [4.71, 0.0, 17.88], [7.07, 1.36, 19.9], [4.71, 2.72, 20.79], [7.07, 1.36, 22.8], [4.71, 2.72, 23.69], [0.0, 8.16, 25.7], [7.07, 1.37, 27.82], [4.7, 2.71, 28.41], [4.71, 5.45, 7.42], [2.35, 6.81, 7.97], [2.36, 4.08, 10.08], [4.71, 5.44, 12.07], [2.36, 6.8, 12.97], [4.71, 5.44, 14.97], [2.36, 6.8, 15.87], [2.36, 4.08, 17.88], [4.71, 5.44, 19.9], [2.36, 6.8, 20.79], [4.71, 5.44, 22.8], [2.36, 6.8, 23.69], [2.36, 4.09, 25.7], [4.71, 5.43, 27.83], [2.37, 6.82, 28.46], [8.13, 1.38, 48.35], [6.68, 1.79, 48.35], [6.68, 1.77, 44.95], [8.13, 1.35, 44.95], [8.13, 1.36, 41.51], [6.68, 1.78, 41.51], [6.68, 1.78, 38.26], [8.13, 1.36, 38.26], [8.12, 1.35, 35.01], [6.67, 1.77, 35.01], [6.69, 1.78, 31.71], [8.14, 1.36, 31.74], [5.59, 0.75, 48.35], [4.14, 1.17, 48.35], [4.14, 1.15, 44.95], [5.59, 0.73, 44.95], [5.59, 0.73, 41.51], [4.14, 1.15, 41.51], [4.14, 1.15, 38.26], [5.59, 0.73, 38.26], [5.58, 0.72, 35.01], [4.13, 1.14, 35.01], [4.15, 1.15, 31.71], [5.6, 0.74, 31.72], [2.69, 7.03, 48.35], [1.24, 7.45, 48.35], [1.24, 7.43, 44.95], [2.69, 7.01, 44.95], [2.69, 7.01, 41.51], [1.24, 7.43, 41.51], [1.24, 7.43, 38.26], [2.69, 7.01, 38.26], [2.68, 7.0, 35.01], [1.23, 7.42, 35.01], [1.24, 7.44, 31.72], [2.69, 7.02, 31.67], [3.05, 0.12, 48.35], [1.6, 0.54, 48.35], [1.6, 0.52, 44.95], [3.05, 0.1, 44.95], [3.05, 0.11, 41.51], [1.6, 0.52, 41.51], [1.6, 0.52, 38.26], [3.05, 0.11, 38.26], [3.04, 0.09, 35.01], [1.59, 0.51, 35.01], [1.61, 0.53, 31.71], [3.06, 0.11, 31.72], [0.15, 6.4, 48.35], [-1.3, 6.82, 48.35], [-1.3, 6.8, 44.95], [0.15, 6.38, 44.95], [0.15, 6.39, 41.51], [-1.3, 6.8, 41.51], [-1.3, 6.8, 38.26], [0.15, 6.39, 38.26], [0.14, 6.38, 35.01], [-1.31, 6.79, 35.01], [-1.29, 6.81, 31.73], [0.16, 6.39, 31.74], [1.97, 4.52, 48.35], [0.52, 4.93, 48.35], [0.52, 4.91, 44.95], [1.96, 4.49, 44.95], [1.96, 4.5, 41.51], [0.51, 4.92, 41.51], [0.51, 4.92, 38.26], [1.96, 4.5, 38.26], [1.96, 4.49, 35.01], [0.5, 4.91, 35.01], [0.52, 4.93, 31.71], [1.97, 4.5, 31.71], [-4.2, 7.66, 48.35], [3.78, 8.07, 48.35], [3.78, 8.05, 44.95], [-4.2, 7.63, 44.95], [-4.2, 7.64, 41.51], [3.78, 8.06, 41.51], [3.78, 8.06, 38.26], [-4.2, 7.64, 38.26], [-4.21, 7.63, 35.01], [3.77, 8.05, 35.01], [3.79, 8.07, 31.7], [-4.19, 7.65, 31.71], [-2.39, 5.77, 48.35], [5.59, 6.19, 48.35], [5.59, 6.17, 44.95], [-2.39, 5.75, 44.95], [-2.39, 5.76, 41.51], [5.59, 6.18, 41.51], [5.59, 6.18, 38.26], [-2.39, 5.76, 38.26], [-2.4, 5.75, 35.01], [5.58, 6.17, 35.01], [5.59, 6.18, 31.71], [-2.38, 5.76, 31.7], [-0.57, 3.89, 48.35], [-2.02, 4.31, 48.35], [-2.02, 4.29, 44.95], [-0.57, 3.87, 44.95], [-0.58, 3.87, 41.51], [-2.03, 4.29, 41.51], [-2.03, 4.29, 38.26], [-0.58, 3.87, 38.26], [-0.58, 3.86, 35.01], [-2.03, 4.28, 35.01], [-2.02, 4.3, 31.7], [-0.57, 3.87, 31.71], [1.24, 2.0, 48.35], [-0.21, 2.42, 48.35], [-0.21, 2.4, 44.95], [1.24, 1.98, 44.95], [1.24, 1.99, 41.51], [-0.21, 2.41, 41.51], [-0.21, 2.41, 38.26], [1.24, 1.99, 38.26], [1.23, 1.98, 35.01], [-0.22, 2.4, 35.01], [-0.21, 2.41, 31.74], [1.24, 1.99, 31.73], [4.5, 5.14, 48.35], [3.05, 5.56, 48.35], [3.05, 5.54, 44.95], [4.5, 5.12, 44.95], [4.5, 5.13, 41.51], [3.05, 5.55, 41.51], [3.05, 5.55, 38.26], [4.5, 5.13, 38.26], [4.49, 5.12, 35.01], [3.04, 5.54, 35.01], [3.06, 5.54, 31.71], [4.51, 5.14, 31.75], [6.32, 3.26, 48.35], [4.87, 3.68, 48.35], [4.87, 3.66, 44.95], [6.32, 3.24, 44.95], [6.31, 3.25, 41.51], [4.86, 3.66, 41.51], [4.86, 3.66, 38.26], [6.31, 3.25, 38.26], [6.3, 3.24, 35.01], [4.85, 3.66, 35.01], [4.87, 3.68, 31.73], [6.32, 3.25, 31.71], [3.78, 2.63, 48.35], [2.33, 3.05, 48.35], [2.33, 3.03, 44.95], [3.78, 2.61, 44.95], [3.78, 2.62, 41.51], [2.32, 3.04, 41.51], [2.32, 3.04, 38.26], [3.78, 2.62, 38.26], [3.77, 2.61, 35.01], [2.32, 3.03, 35.01], [2.33, 3.04, 31.7], [3.79, 2.62, 31.7]], "largest_force_eV_per_A": 0.07}, "notes_on_the_results": {"warnings": ["In the slab of BN, the elements' potentials have shifted from the bulk's by amounts that differ by 0.42 eV, and their mean places its edges."]}, "run_times": ["structure search with the learned potential PET-MAD and D3 (216 atoms): 758 s on 16 vCPUs (AMD EPYC).", "r²SCAN+rVV10 potentials and edges of a bulk crystal in our DFT code, 2 runs (4 to 5 atoms): 3 to 6 s each on 16 vCPUs (AMD EPYC).", "HSE06 band edges of a bulk crystal in our DFT code, 2 runs (4 to 5 atoms): 4 to 12 s each on 16 vCPUs (AMD EPYC).", "r²SCAN+rVV10 relaxation of a slab in our DFT code, 3 runs (60 to 216 atoms): 60 to 623 s each on 16 vCPUs (AMD EPYC, Intel Xeon).", "r²SCAN+rVV10 single point of a slab in our DFT code, 3 runs (60 to 216 atoms): 91 to 795 s each on 16 vCPUs (Intel Xeon)."]}